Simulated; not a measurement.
{"material": "Pbcm PbO(100) on Fm-3m Na₂Se(111)", "family": "junctions of semiconductors and insulators", "design": {"substrate": "Na2Se", "film": "PbO", "fit": 1}, "method": "One abrupt interface between two stoichiometric slabs in vacuum, at 0 K, with the film strained to the substrate. Indices are on the axes of each space group's standard setting. Each crystal was relaxed beforehand in r²SCAN+rVV10 in VASP. The learned potential PET-MAD ranked its faces and endings, and with D3 chose the arrangement, and but for magnetic metals and some other magnets set the film's thinning and inner displacements and each slab's far face, which DFT holds as they are. r²SCAN+rVV10 in our DFT code (PAW, 480 eV, dipole correction) relaxed up to 6 Å on each side of the interface, and the same atoms of each slab alone, for up to three pairs of endings. The values are those of the pair with the highest work of separation less the cost of its two cuts, which is the potential's less what the bare slabs gain in DFT. Band edges are those of the unstrained bulk crystals in HSE06, plus any spin–orbit shift from r²SCAN in VASP, lined up by the atoms' potentials in each slab's middle, and followed to the interface along any field there.", "check_against_measurements": {"summary": "The valence offsets were compared with published measurements on 103 pairs, whatever face was measured, and the conduction offsets on 40, many of them derived from measured gaps. They were 0.91 and 0.93 eV off (root mean square). Half of the valence offsets were within 0.38 eV, but 19 missed by over 1 eV, and the worst by 3.9 eV. Sorted afterwards, those with a face that is said to be made neutral by a partly filled plane, or with a warning of a field, did no better than predicting no change, and those with a gap of over 6 eV were about 1.2 eV off. The work and the dipole are unchecked. About a fifth of the library was added after this comparison: most of its magnets, ordered alloys and semimetals, every crystal of over 24 atoms, and those with Pr, Nd or a noble gas.", "properties": {"valence offset": {"bar": "missed, with a mean error in a change of 0.92 eV, against a bar of 0.35 and 1.76 for predicting no change", "least_change_taken_as_resolved": "0.95 eV"}, "conduction offset": {"bar": "missed, with a mean error in a change of 0.70 eV, against a bar of 0.35 and 1.42 for predicting no change", "least_change_taken_as_resolved": "0.95 eV"}}}, "known_limit": "Our DFT code often warns that a k-mesh, which is shifted off Γ, lacks the crystal's symmetry. For 107 bulk crystals with that warning, the HSE06 gaps were within 0.1 eV of VASP's. Its effect on the slabs is untested.", "warnings": ["Nothing tests how far the two crystals would react in time, or whether this interface could be grown. Other faces, endings or oxygen contents can give very different values."], "substrate": {"formula": "Na2Se", "space_group": "Fm-3m", "lattice_lengths_A": [6.736, 6.736, 6.736], "face": "(111)", "cells_in_the_ending": 1, "outer_planes_before_relaxing": "Na, Se at 1.0 Å, Na at 1.9 Å", "on_the_relaxed_bare_face": "each element's outermost atom lies at a depth of 0.0 Å for Na and 0.8 Å for Se", "hse06_gap_eV": 2.95, "r2scan_rvv10_gap_without_spin_orbit_coupling_eV": 2.66, "spin_orbit_coupling_included": true, "bare_ionisation_energy_eV": 4.52, "bare_electron_affinity_eV": 1.57}, "film": {"formula": "PbO", "space_group": "Pbcm", "lattice_lengths_A": [5.915, 5.502, 4.724], "face": "(100)", "cells_in_the_ending": 1, "outer_planes_before_relaxing": "Pb₂, O₂ at 0.6 Å, O₂ at 2.2 Å, Pb₂ at 2.7 Å", "on_the_relaxed_bare_face": "each element's outermost atom lies at a depth of 0.0 Å for Pb and 0.6 Å for O", "note": "The lattice lengths are the unstrained crystal's, and the bare levels the strained film's.", "hse06_gap_eV": 2.9, "r2scan_rvv10_gap_without_spin_orbit_coupling_eV": 2.45, "spin_orbit_coupling_included": true, "bare_ionisation_energy_eV": 5.45, "bare_electron_affinity_eV": 2.55}, "fit": "3 cells of PbO(100) on 4 of Na₂Se(111), with [001] along [10-1], in 78.6 Å² and 156 atoms; the film is strained by +0.8% and −0.1% in the plane and +0.2% along its normal", "values": {"valence_offset_eV": -0.66, "conduction_offset_eV": -0.7, "work_of_separation_J_per_m2": 0.23, "shortest_distance_across_A": 3.16, "interface_dipole_eV": 0.27, "alignment": "staggered (type II), with the lower conduction edge in PbO and the higher valence edge in Na₂Se"}, "standard_errors": {}, "definitions": {"valence_offset_eV": "The film's valence edge less the substrate's.", "conduction_offset_eV": "The film's conduction edge less the substrate's.", "work_of_separation_J_per_m2": "The energy to part the interface into two relaxed slabs, with the film still strained.", "shortest_distance_across_A": "The shortest distance between an atom of the substrate and one of the film.", "interface_dipole_eV": "How far joining raises the film's levels against the substrate's, from where a common vacuum level puts them."}, "search": ["the learned potential PET-MAD, with D3's dispersion, relaxed 32 placings, and has a work of separation of 0.32 J/m² for this one", "Na₂Se ends, before relaxing and in one cell of its face, in Na, Se at 1.0 Å, Na at 1.9 Å", "PbO ends, before relaxing and in one cell of its face, in Pb₂, O₂ at 0.6 Å, O₂ at 2.2 Å, Pb₂ at 2.7 Å"], "other_endings": [], "bonding": "shortest distance across 3.16 Å (O–Na, the film's atom first); contacts within 1.17 times their covalent radii and 0.7 Å of both atoms' shortest: Pb–Na 6.4 per nm² at 3.16–3.51 Å", "structure": {"cell_A": [[4.763, 0.0, 0.0], [0.0, 16.499, 0.0], [0.0, 0.0, 53.76]], "symbols": "Na Se Na Na Se Na Na Se Na Na Se Na Na Se Na Na Se Na Na Se Na Na Se Na Na Se Na Na Se Na Na Se Na Na Se Na Na Se Na Na Se Na Na Se Na Na Se Na Na Se Na Na Se Na Na Se Na Na Se Na Pb Pb O O O O Pb Pb Pb Pb O O O O Pb Pb Pb Pb O O O O Pb Pb Pb Pb O O O O Pb Pb Pb Pb O O O O Pb Pb Pb Pb O O O O Pb Pb Pb Pb O O O O Pb Pb Pb Pb O O O O Pb Pb Pb Pb O O O O Pb Pb Pb Pb O O O O Pb Pb Pb Pb O O O O Pb Pb Pb Pb O O O O Pb Pb", "substrate_atoms": 60, "positions_from_the_learned_potential_A": [[2.39, 1.38, 6.52], [0.01, 2.75, 7.4], [0.01, 0.01, 8.42], [4.76, 2.75, 10.34], [0.0, 0.0, 11.32], [2.38, 1.37, 12.29], [0.0, 0.0, 14.24], [2.38, 1.37, 15.21], [0.0, 2.75, 16.18], [2.38, 1.37, 18.12], [0.0, 2.75, 19.1], [0.0, 0.01, 20.07], [4.75, 2.8, 22.01], [0.0, 16.5, 22.97], [2.38, 1.4, 23.72], [0.0, 5.5, 6.52], [2.39, 6.88, 7.4], [2.39, 4.13, 8.42], [2.38, 6.87, 10.34], [2.38, 4.12, 11.32], [0.0, 5.5, 12.29], [2.38, 4.12, 14.24], [0.0, 5.5, 15.21], [2.38, 6.87, 16.18], [0.0, 5.5, 18.12], [2.38, 6.87, 19.1], [2.38, 4.13, 20.09], [2.35, 6.88, 21.99], [2.36, 4.16, 23.05], [4.73, 5.58, 23.93], [2.39, 9.63, 6.52], [0.01, 11.0, 7.4], [0.01, 8.26, 8.42], [4.76, 11.0, 10.34], [0.0, 8.25, 11.32], [2.38, 9.62, 12.29], [0.0, 8.25, 14.24], [2.38, 9.62, 15.21], [0.0, 11.0, 16.18], [2.38, 9.62, 18.12], [0.0, 11.0, 19.1], [4.76, 8.25, 20.06], [4.76, 10.96, 21.99], [4.73, 8.25, 22.96], [2.35, 9.57, 23.97], [0.0, 13.75, 6.52], [2.39, 15.12, 7.4], [2.39, 12.38, 8.42], [2.38, 15.12, 10.34], [2.38, 12.37, 11.32], [0.0, 13.75, 12.29], [2.38, 12.37, 14.24], [0.0, 13.75, 15.21], [2.38, 15.12, 16.18], [0.0, 13.75, 18.12], [2.38, 15.12, 19.1], [2.38, 12.37, 20.06], [2.38, 15.11, 21.99], [2.39, 12.33, 22.97], [0.01, 13.71, 23.78], [2.16, 14.58, 47.24], [4.54, 11.96, 47.23], [2.16, 12.39, 46.68], [4.54, 14.15, 46.68], [4.54, 0.4, 45.08], [2.15, 15.15, 45.08], [4.55, 14.71, 44.53], [2.16, 0.84, 44.52], [2.15, 14.6, 41.31], [4.53, 11.99, 41.32], [2.15, 12.42, 40.75], [4.53, 14.16, 40.74], [4.53, 0.42, 39.16], [2.15, 15.17, 39.15], [4.53, 14.74, 38.59], [2.15, 0.85, 38.59], [2.15, 14.6, 35.38], [4.53, 11.99, 35.39], [2.15, 12.42, 34.82], [4.53, 14.16, 34.81], [4.53, 0.42, 33.23], [2.15, 15.17, 33.22], [4.53, 14.74, 32.66], [2.15, 0.85, 32.66], [2.14, 14.59, 29.54], [4.53, 11.96, 29.47], [2.19, 12.42, 28.96], [4.57, 14.17, 28.95], [4.6, 0.41, 27.38], [2.21, 15.17, 27.37], [4.5, 14.74, 26.82], [2.12, 0.82, 26.81], [2.16, 9.09, 47.24], [4.54, 6.46, 47.23], [2.16, 6.89, 46.68], [4.54, 8.65, 46.68], [4.54, 11.4, 45.08], [2.15, 9.65, 45.08], [4.55, 9.21, 44.53], [2.16, 11.83, 44.52], [2.15, 9.1, 41.31], [4.53, 6.49, 41.32], [2.15, 6.92, 40.75], [4.53, 8.66, 40.74], [4.53, 11.42, 39.16], [2.15, 9.67, 39.15], [4.53, 9.24, 38.59], [2.15, 11.85, 38.59], [2.15, 9.1, 35.38], [4.53, 6.49, 35.39], [2.15, 6.92, 34.82], [4.53, 8.66, 34.81], [4.53, 11.42, 33.23], [2.15, 9.67, 33.22], [4.53, 9.24, 32.66], [2.15, 11.85, 32.66], [2.17, 9.08, 29.3], [4.56, 6.46, 29.25], [2.19, 6.9, 28.7], [4.57, 8.65, 28.77], [4.56, 11.47, 27.29], [2.17, 9.72, 27.13], [4.57, 9.3, 26.64], [2.16, 11.97, 26.76], [2.16, 3.59, 47.24], [4.54, 0.96, 47.23], [2.16, 1.39, 46.68], [4.54, 3.16, 46.68], [4.54, 5.9, 45.08], [2.15, 4.15, 45.08], [4.55, 3.71, 44.53], [2.16, 6.34, 44.52], [2.15, 3.6, 41.31], [4.53, 0.99, 41.32], [2.15, 1.42, 40.75], [4.53, 3.16, 40.74], [4.53, 5.92, 39.16], [2.15, 4.17, 39.15], [4.53, 3.74, 38.59], [2.15, 6.35, 38.59], [2.15, 3.6, 35.38], [4.53, 0.99, 35.39], [2.15, 1.42, 34.82], [4.53, 3.16, 34.81], [4.53, 5.92, 33.23], [2.15, 4.17, 33.22], [4.53, 3.74, 32.66], [2.15, 6.35, 32.66], [2.16, 3.65, 29.41], [4.53, 1.03, 29.52], [2.18, 1.44, 28.92], [4.56, 3.19, 28.87], [4.57, 5.86, 27.07], [2.19, 4.14, 27.24], [4.54, 3.62, 26.68], [2.2, 6.29, 26.55]], "relaxed_positions_A": [[2.39, 1.38, 6.52], [0.01, 2.75, 7.4], [0.01, 0.01, 8.42], [4.76, 2.75, 10.34], [0.0, 0.0, 11.32], [2.38, 1.37, 12.29], [0.0, 0.0, 14.24], [2.38, 1.37, 15.21], [0.0, 2.75, 16.18], [2.38, 1.37, 18.12], [0.0, 2.75, 19.1], [0.0, 0.0, 20.08], [4.75, 2.81, 22.02], [0.0, 16.5, 23.01], [2.39, 1.42, 23.74], [0.0, 5.5, 6.52], [2.39, 6.88, 7.4], [2.39, 4.13, 8.42], [2.38, 6.87, 10.34], [2.38, 4.12, 11.32], [0.0, 5.5, 12.29], [2.38, 4.12, 14.24], [0.0, 5.5, 15.21], [2.38, 6.87, 16.18], [0.0, 5.5, 18.12], [2.38, 6.87, 19.1], [2.38, 4.14, 20.09], [2.36, 6.89, 21.98], [2.36, 4.18, 23.05], [4.73, 5.59, 23.94], [2.39, 9.63, 6.52], [0.01, 11.0, 7.4], [0.01, 8.26, 8.42], [4.76, 11.0, 10.34], [0.0, 8.25, 11.32], [2.38, 9.62, 12.29], [0.0, 8.25, 14.24], [2.38, 9.62, 15.21], [0.0, 11.0, 16.18], [2.38, 9.62, 18.12], [0.0, 11.0, 19.1], [4.76, 8.25, 20.05], [4.76, 10.96, 21.99], [4.74, 8.25, 22.96], [2.35, 9.55, 23.96], [0.0, 13.75, 6.52], [2.39, 15.12, 7.4], [2.39, 12.38, 8.42], [2.38, 15.12, 10.34], [2.38, 12.37, 11.32], [0.0, 13.75, 12.29], [2.38, 12.37, 14.24], [0.0, 13.75, 15.21], [2.38, 15.12, 16.18], [0.0, 13.75, 18.12], [2.38, 15.12, 19.1], [2.38, 12.36, 20.07], [2.39, 15.1, 22.0], [2.39, 12.32, 22.99], [0.01, 13.7, 23.8], [2.16, 14.58, 47.23], [4.55, 11.96, 47.22], [2.16, 12.39, 46.67], [4.54, 14.15, 46.67], [4.54, 0.4, 45.07], [2.16, 15.15, 45.07], [4.55, 14.71, 44.52], [2.17, 0.83, 44.51], [2.15, 14.6, 41.3], [4.53, 11.99, 41.31], [2.15, 12.42, 40.74], [4.54, 14.16, 40.73], [4.54, 0.42, 39.15], [2.15, 15.17, 39.14], [4.54, 14.74, 38.58], [2.15, 0.85, 38.58], [2.15, 14.6, 35.37], [4.53, 11.99, 35.38], [2.15, 12.42, 34.81], [4.54, 14.16, 34.8], [4.54, 0.42, 33.22], [2.15, 15.17, 33.21], [4.54, 14.74, 32.65], [2.15, 0.85, 32.65], [2.14, 14.59, 29.56], [4.54, 11.97, 29.49], [2.19, 12.43, 28.98], [4.58, 14.17, 28.98], [4.6, 0.41, 27.41], [2.21, 15.17, 27.4], [4.51, 14.75, 26.84], [2.12, 0.83, 26.83], [2.16, 9.08, 47.23], [4.55, 6.46, 47.22], [2.16, 6.89, 46.67], [4.54, 8.65, 46.67], [4.54, 11.4, 45.07], [2.16, 9.65, 45.07], [4.55, 9.21, 44.52], [2.17, 11.83, 44.51], [2.15, 9.1, 41.3], [4.53, 6.49, 41.31], [2.15, 6.92, 40.74], [4.54, 8.66, 40.73], [4.54, 11.41, 39.15], [2.15, 9.67, 39.14], [4.54, 9.24, 38.58], [2.15, 11.85, 38.58], [2.15, 9.1, 35.37], [4.53, 6.49, 35.38], [2.15, 6.92, 34.81], [4.54, 8.66, 34.8], [4.54, 11.41, 33.22], [2.15, 9.67, 33.21], [4.54, 9.24, 32.65], [2.15, 11.85, 32.65], [2.17, 9.07, 29.31], [4.56, 6.45, 29.26], [2.19, 6.9, 28.7], [4.57, 8.64, 28.77], [4.55, 11.48, 27.32], [2.16, 9.72, 27.15], [4.57, 9.32, 26.65], [2.17, 11.97, 26.77], [2.16, 3.58, 47.23], [4.55, 0.96, 47.22], [2.16, 1.39, 46.67], [4.54, 3.15, 46.67], [4.54, 5.9, 45.07], [2.16, 4.15, 45.07], [4.55, 3.71, 44.52], [2.17, 6.33, 44.51], [2.15, 3.6, 41.3], [4.53, 0.99, 41.31], [2.15, 1.42, 40.74], [4.54, 3.16, 40.73], [4.54, 5.91, 39.15], [2.15, 4.17, 39.14], [4.54, 3.74, 38.58], [2.15, 6.35, 38.58], [2.15, 3.6, 35.37], [4.53, 0.99, 35.38], [2.15, 1.42, 34.81], [4.54, 3.16, 34.8], [4.54, 5.91, 33.22], [2.15, 4.17, 33.21], [4.54, 3.74, 32.65], [2.15, 6.35, 32.65], [2.16, 3.64, 29.43], [4.53, 1.02, 29.54], [2.19, 1.44, 28.95], [4.57, 3.18, 28.88], [4.57, 5.86, 27.08], [2.2, 4.12, 27.26], [4.53, 3.61, 26.7], [2.19, 6.27, 26.57]], "largest_force_eV_per_A": 0.026}, "run_times": ["structure search with the learned potential PET-MAD and D3 (156 atoms): 291 s on 16 vCPUs (AMD EPYC).", "r²SCAN+rVV10 potentials and edges of a bulk crystal in our DFT code, 2 runs (3 to 8 atoms): 3 to 4 s each on 16 vCPUs (AMD EPYC).", "HSE06 band edges of a bulk crystal in our DFT code, 2 runs (3 to 8 atoms): 5 s each on 16 vCPUs (AMD EPYC).", "r²SCAN+rVV10 relaxation of a slab in our DFT code, 3 runs (60 to 156 atoms): 27 to 274 s each on 16 vCPUs (AMD EPYC).", "r²SCAN+rVV10 single point of a slab in our DFT code, 3 runs (60 to 156 atoms): 45 to 209 s each on 16 vCPUs (AMD EPYC, Intel Xeon)."]}